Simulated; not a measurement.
{"series": "Adsorption of oxidants on a free sheet of graphene", "what_changes": "the oxidant", "about": "These values are gathered from the members' own records, and the series may have further members that aren't given here. A pair of members is compared in the methods that have both. The methods disagree on it if two put it in opposite orders, each by more than any stated margin, and it's otherwise too close to tell if one is within that margin. Signs are counted likewise. A percentage is null where the mean size is within the margin. Agreement between methods doesn't show that they're right.", "quantities": [{"quantity": "adsorption energy, in eV", "methods_and_checks": ["Plane-wave PAW DFT, with one adsorbate in a periodic slab's cell. A learned potential proposed the poses, r²SCAN+rVV10 relaxed the best, and the other functionals took its lowest structure, which they relaxed again on metals and left as it was elsewhere, so another form may be lower in them. Each value is for the lowest structure found in which the adsorbate stays whole, counted from the clean slab and the free adsorbate, and is negative for binding. A member that reacted in every start, or in effect in its lowest structure, is missing. Reactions weren't searched for and no barrier was calculated, so a member with no remark on a lower product may be only metastable too. Members can also differ in their cell, as each one's coverage shows, and unlike surfaces in their slab's thickness and in how fully they're ended."], "members": [{"member": "H2O", "note": "0.8 per nm²; no bond to the surface", "r²SCAN+rVV10": -0.13, "rev-vdW-DF2": -0.11, "RPBE-D3": -0.13}, {"member": "H2O2", "note": "0.8 per nm²; no bond to the surface", "r²SCAN+rVV10": -0.21, "rev-vdW-DF2": -0.18, "RPBE-D3": -0.18}, {"member": "O2", "note": "0.8 per nm²; no bond to the surface; its class is unchecked against measurements", "r²SCAN+rVV10": -0.12, "rev-vdW-DF2": -0.11, "RPBE-D3": -0.1}, {"member": "O3", "note": "0.8 per nm²; no bond to the surface", "r²SCAN+rVV10": -0.38, "rev-vdW-DF2": -0.39, "RPBE-D3": -0.34}, {"member": "N2O", "note": "0.8 per nm²; no bond to the surface", "r²SCAN+rVV10": -0.19, "rev-vdW-DF2": -0.16, "RPBE-D3": -0.16}], "agreement": {"margin": 0.05, "all methods": {"on_each_member's_sign": {"agree": 5, "disagree": 0}, "on_each_pair's_order": {"agree": 5, "disagree": 0, "too_close_to_tell": 5}}, "rev-vdW-DF2 against r²SCAN+rVV10": {"on_each_member's_sign": {"agree": 5, "disagree": 0}, "on_each_pair's_order": {"agree": 6, "disagree": 0, "too_close_to_tell": 4}, "mean_difference": 0.016, "mean_absolute_difference_as_percent_of_the_mean_size": 9.7, "mean_absolute_difference_in_changes_between_members_as_percent_of_their_mean_size": 16.7}, "RPBE-D3 against r²SCAN+rVV10": {"on_each_member's_sign": {"agree": 5, "disagree": 0}, "on_each_pair's_order": {"agree": 6, "disagree": 0, "too_close_to_tell": 4}, "mean_difference": 0.024, "mean_absolute_difference_as_percent_of_the_mean_size": 11.7, "mean_absolute_difference_in_changes_between_members_as_percent_of_their_mean_size": 15.0}}}]}